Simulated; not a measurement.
{"formula": "Cs2LiEuI6", "space_group": "Fm-3m", "property": "Bader charges", "method": {"name": "r²SCAN+rVV10, with Bader's analysis of the density", "program": "our DFT code", "known_error": "In our tests on over 100 crystals, our DFT code's and VASP's mean charges of an element differed by 0.01 e in the median, and by about 0.3 e at most, in perchlorates, where our DFT code's match a calculation with all the electrons."}, "notes": ["A Bader charge is not an oxidation state: in a salt it's usually smaller, and in an alloy it also counts how the atoms share the space.", "Our own script averages the atoms' charges, and gives any maximum of the density on a bond between two like atoms of a non-metal or metalloid to those atoms.", "Electrons between the atoms, as in an electride, count as an atom's unless the density has a maximum there.", "The values leave out spin–orbit coupling.", "The remaining notes are on the crystal's structure and ground state.", "r²SCAN can make the volume of a compound of divalent Eu 5% too small."], "caution": "The crystal's structure or ground state is in some doubt; see the notes after the results.", "values": {"mean_charges_e": {"Cs": 0.86, "Li": 0.91, "Eu": 1.68, "I": -0.72}, "mean_basin_volumes_Å3": {"Cs": 43.2, "Li": 4.0, "Eu": 19.3, "I": 52.9}}, "structure": {"cell": {"a": 11.958}, "sites": [["Cs", "8c", 0.25, 0.25, 0.25], ["Li", "4a", 0, 0, 0], ["Eu", "4b", 0.5, 0.5, 0.5], ["I", "24e", 0.243, 0, 0]], "relaxed_in": "r²SCAN+rVV10", "starting_structure": "a guess, made by putting other elements into another crystal's structure, and relaxing or resizing it with learned potentials"}, "ground_state": {"method": "r²SCAN+rVV10", "program": "our DFT code", "energy_above_hull_meV_per_atom": 13, "magnetic_order": "ferromagnetic"}, "notes_on_the_results": {"notes": ["The remaining notes are on the crystal's structure and ground state.", "A distortion to a lower symmetry strains the crystal by up to 1.5%, which is averaged out in the structure that is given.", "r²SCAN puts europium's filled 4f states too high, which often closes a gap, and then makes its magnetic order unreliable. In that functional the crystal's electrons nearly fill whole bands, so the real one may well be a semiconductor.", "r²SCAN+rVV10 can choose the wrong magnetic order in a metal."]}, "run_times": {"this_property": ["Our DFT code, r²SCAN+rVV10 single point with Bader charges (10 atoms, 6×6×6 k-mesh, spin-polarised): 74 s on 16 vCPUs (Intel Xeon)."]}}